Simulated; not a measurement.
{"material": "Fm-3m Rb₂O(110) on Pa-3 PtAs₂(110)", "family": "junctions of semiconductors and insulators", "design": {"substrate": "PtAs2", "film": "Rb2O", "fit": 1}, "method": "One abrupt interface between two stoichiometric slabs in vacuum, at 0 K, with the film strained to the substrate. Indices are on the axes of each space group's standard setting. Each crystal was relaxed beforehand in r²SCAN+rVV10 in VASP. The learned potential PET-MAD ranked its faces and endings, and with D3 chose the arrangement, and but for magnetic metals and some other magnets set the film's thinning and inner displacements and each slab's far face, which DFT holds as they are. r²SCAN+rVV10 in our DFT code (PAW, 480 eV, dipole correction) relaxed up to 6 Å on each side of the interface, and the same atoms of each slab alone, for up to three pairs of endings. The values are those of the pair with the highest work of separation less the cost of its two cuts, which is the potential's less what the bare slabs gain in DFT. Band edges are those of the unstrained bulk crystals in HSE06, plus any spin–orbit shift, lined up by the atoms' potentials in each slab's middle, and followed to the interface along any field there. The spin–orbit shifts of PtAs₂ and Rb₂O are from r²SCAN in VASP.", "check_against_measurements": {"summary": "The valence offsets were compared with published measurements on 103 pairs, whatever face was measured, and the conduction offsets on 40, many of them derived from measured gaps. They were 0.91 and 0.93 eV off (root mean square). Half of the valence offsets were within 0.38 eV, but 19 missed by over 1 eV, and the worst by 3.9 eV. Sorted afterwards, those with a face that is said to be made neutral by a partly filled plane, or with a warning of a field, did no better than predicting no change, and those with a gap of over 6 eV were about 1.2 eV off. The work and the dipole are unchecked. About a fifth of the library was added after this comparison: most of its magnets, ordered alloys and semimetals, every crystal of over 24 atoms, and those with Pr, Nd or a noble gas.", "properties": {"valence offset": {"bar": "missed, with a mean error in a change of 0.92 eV, against a bar of 0.35 and 1.76 for predicting no change", "least_change_taken_as_resolved": "0.95 eV"}, "conduction offset": {"bar": "missed, with a mean error in a change of 0.70 eV, against a bar of 0.35 and 1.42 for predicting no change", "least_change_taken_as_resolved": "0.95 eV"}}}, "known_limit": "Our DFT code often warns that a k-mesh, which is shifted off Γ, lacks the crystal's symmetry. For 107 bulk crystals with that warning, the HSE06 gaps were within 0.1 eV of VASP's. Its effect on the slabs is untested.", "warnings": ["Nothing tests how far the two crystals would react in time, or whether this interface could be grown. Other faces, endings or oxygen contents can give very different values."], "caution": "Some of these results are doubtful; see the notes after them.", "substrate": {"formula": "PtAs2", "space_group": "Pa-3", "lattice_lengths_A": [5.996, 5.996, 5.996], "face": "(110)", "cells_in_the_ending": 1, "outer_planes_before_relaxing": "As, Pt₂As₂ at 1.0 Å, As₂ at 2.0 Å (the cut goes through a plane of As₂, and leaves it partly filled, with As)", "on_the_relaxed_bare_face": "each element's outermost atom lies at a depth of 0.0 Å for As and 1.1 Å for Pt", "hse06_gap_eV": 0.64, "r2scan_rvv10_gap_without_spin_orbit_coupling_eV": 0.44, "spin_orbit_coupling_included": true, "bare_ionisation_energy_eV": 5.23, "bare_electron_affinity_eV": 4.59}, "film": {"formula": "Rb2O", "space_group": "Fm-3m", "lattice_lengths_A": [6.706, 6.706, 6.706], "face": "(110)", "cells_in_the_ending": 1, "outer_planes_before_relaxing": "Rb₂O, Rb₂O at 2.4 Å", "on_the_relaxed_bare_face": "each element's outermost atom lies at a depth of 0.0 Å for Rb and 0.3 Å for O", "note": "The lattice lengths are the unstrained crystal's, and the bare levels the strained film's.", "hse06_gap_eV": 2.75, "r2scan_rvv10_gap_without_spin_orbit_coupling_eV": 1.77, "spin_orbit_coupling_included": true, "bare_ionisation_energy_eV": 3.18, "bare_electron_affinity_eV": 0.43}, "fit": "3 cells of Rb₂O(110) on 2 of PtAs₂(110), with [1-1-2] along [1-10], in 101.7 Å² and 204 atoms; the film is strained by +3.2% and +3.2% in the plane and −2.9% along its normal", "values": {"valence_offset_eV": -0.89, "conduction_offset_eV": 1.22, "work_of_separation_J_per_m2": 1.19, "shortest_distance_across_A": 1.74, "interface_dipole_eV": -2.94, "alignment": "straddling (type I), with the lower conduction edge in PtAs₂ and the higher valence edge in PtAs₂"}, "standard_errors": {}, "definitions": {"valence_offset_eV": "The film's valence edge less the substrate's.", "conduction_offset_eV": "The film's conduction edge less the substrate's.", "work_of_separation_J_per_m2": "The energy to part the interface into two relaxed slabs, with the film still strained.", "shortest_distance_across_A": "The shortest distance between an atom of the substrate and one of the film.", "interface_dipole_eV": "How far joining raises the film's levels against the substrate's, from where a common vacuum level puts them."}, "search": ["the learned potential PET-MAD, with D3's dispersion, relaxed 32 placings, and has a work of separation of 1.34 J/m² for this one", "PtAs₂ ends, before relaxing and in one cell of its face, in As, Pt₂As₂ at 1.0 Å, As₂ at 2.0 Å (the cut goes through a plane of As₂, and leaves it partly filled, with As)", "Rb₂O ends, before relaxing and in one cell of its face, in Rb₂O, Rb₂O at 2.4 Å"], "other_endings": [], "bonding": "shortest distance across 1.74 Å (O–As, the film's atom first); contacts within 1.17 times their covalent radii and 0.7 Å of both atoms' shortest: O–As 2.0 per nm² at 1.74–1.79 Å, Rb–Pt 6.9 per nm² at 3.19–3.86 Å, Rb–As 11.8 per nm² at 3.39–3.81 Å", "structure": {"cell_A": [[0.0, 8.479, 0.0], [-11.992, 0.0, 0.0], [0.0, 0.0, 56.0]], "symbols": "As Pt Pt As As As As Pt Pt As As As As Pt Pt As As As As Pt Pt As As As As Pt Pt As As As As Pt Pt As As As As Pt Pt As As As As Pt Pt As As As As Pt Pt As As As As Pt Pt As As As As Pt Pt As As As As Pt Pt As As As As Pt Pt As As As As Pt Pt As As As As Pt Pt As As As As Pt Pt As As As As Pt Pt As As As As Pt Pt As As As As Pt Pt As As As As Pt Pt As As As As Pt Pt As As As As Pt Pt As As As Rb Rb O Rb Rb O Rb Rb O Rb Rb O Rb Rb O Rb Rb O Rb Rb O Rb Rb O Rb Rb O Rb Rb O Rb Rb O Rb Rb O Rb Rb O Rb Rb O Rb Rb O Rb Rb O Rb Rb O Rb Rb O Rb Rb O Rb Rb O Rb Rb O Rb Rb O Rb Rb O Rb Rb O", "substrate_atoms": 132, "positions_from_the_learned_potential_A": [[-2.22, 0.87, 7.32], [-5.94, 4.23, 8.45], [-6.14, 0.21, 8.42], [-3.73, 5.17, 8.14], [-2.21, 3.2, 8.37], [-3.73, 0.06, 9.13], [-0.72, 6.43, 9.24], [-3.01, 2.12, 10.5], [-3.0, 6.35, 10.29], [-0.73, 1.18, 10.52], [-5.26, 3.08, 10.42], [-5.32, 6.37, 11.28], [-2.31, 4.28, 11.53], [-6.0, 8.45, 12.53], [-6.0, 4.26, 12.5], [-3.7, 0.93, 12.55], [-2.31, 7.46, 12.48], [-3.7, 4.24, 13.5], [-0.7, 2.12, 13.65], [-3.0, 6.36, 14.63], [-3.0, 2.12, 14.63], [-0.7, 5.37, 14.63], [-5.3, 7.35, 14.63], [-5.3, 2.12, 15.62], [-2.3, 0.0, 15.77], [-6.0, 4.24, 16.75], [-6.0, 0.0, 16.75], [-3.7, 5.23, 16.75], [-2.3, 3.25, 16.75], [-3.7, 0.0, 17.74], [-0.7, 6.36, 17.89], [-3.0, 2.12, 18.87], [-3.0, 6.36, 18.87], [-0.7, 1.13, 18.87], [-5.3, 3.11, 18.87], [-5.3, 6.36, 19.86], [-2.3, 4.24, 20.01], [-6.0, 0.0, 20.99], [-6.0, 4.24, 20.99], [-3.7, 0.99, 20.99], [-2.3, 7.49, 20.99], [-3.7, 4.24, 21.98], [-0.7, 2.12, 22.13], [-3.0, 6.36, 23.11], [-3.0, 2.12, 23.11], [-0.7, 5.37, 23.11], [-5.3, 7.35, 23.11], [-5.3, 2.12, 24.1], [-2.3, 0.0, 24.25], [-5.99, 4.26, 25.21], [-6.0, 8.47, 25.25], [-3.69, 5.24, 25.24], [-2.3, 3.29, 25.21], [-3.69, 8.45, 26.21], [-0.67, 6.35, 26.42], [-3.02, 2.15, 27.3], [-2.99, 6.34, 27.39], [-0.76, 1.22, 27.29], [-5.28, 3.06, 27.23], [-5.24, 6.16, 28.54], [-2.3, 4.22, 28.61], [-6.04, 8.34, 29.22], [-5.87, 3.9, 29.41], [-3.83, 0.91, 29.31], [-2.25, 7.47, 29.52], [-4.3, 2.83, 30.98], [-8.22, 0.87, 7.32], [-11.93, 4.23, 8.45], [-0.14, 0.21, 8.42], [-9.72, 5.17, 8.14], [-8.21, 3.2, 8.37], [-9.73, 0.06, 9.13], [-6.72, 6.43, 9.24], [-9.0, 2.12, 10.5], [-8.99, 6.35, 10.29], [-6.72, 1.18, 10.52], [-11.25, 3.08, 10.42], [-11.32, 6.37, 11.28], [-8.31, 4.28, 11.53], [-0.0, 8.45, 12.53], [-0.0, 4.26, 12.5], [-9.69, 0.93, 12.55], [-8.3, 7.46, 12.48], [-9.69, 4.24, 13.5], [-6.69, 2.12, 13.65], [-8.99, 6.36, 14.63], [-8.99, 2.12, 14.63], [-6.69, 5.37, 14.63], [-11.29, 7.35, 14.63], [-11.29, 2.12, 15.62], [-8.3, 0.0, 15.77], [0.0, 4.24, 16.75], [0.0, 0.0, 16.75], [-9.69, 5.23, 16.75], [-8.3, 3.25, 16.75], [-9.69, 0.0, 17.74], [-6.69, 6.36, 17.89], [-8.99, 2.12, 18.87], [-8.99, 6.36, 18.87], [-6.69, 1.13, 18.87], [-11.29, 3.11, 18.87], [-11.29, 6.36, 19.86], [-8.3, 4.24, 20.01], [0.0, 0.0, 20.99], [0.0, 4.24, 20.99], [-9.69, 0.99, 20.99], [-8.3, 7.49, 20.99], [-9.69, 4.24, 21.98], [-6.69, 2.12, 22.13], [-8.99, 6.36, 23.11], [-8.99, 2.12, 23.11], [-6.69, 5.37, 23.11], [-11.29, 7.35, 23.11], [-11.29, 2.12, 24.1], [-8.3, 0.0, 24.25], [-11.98, 4.26, 25.2], [-0.0, 8.47, 25.24], [-9.67, 5.25, 25.26], [-8.3, 3.28, 25.22], [-9.68, 8.46, 26.22], [-6.63, 6.33, 26.48], [-9.0, 2.14, 27.31], [-8.97, 6.34, 27.42], [-6.74, 1.17, 27.34], [-11.28, 3.09, 27.25], [-11.25, 6.27, 28.41], [-8.22, 4.18, 28.62], [-0.02, 8.43, 29.17], [-11.99, 4.17, 29.32], [-9.79, 0.96, 29.37], [-8.27, 7.48, 29.63], [-9.89, 3.64, 30.42], [-6.08, 0.9, 48.68], [-7.96, 6.72, 48.68], [-9.03, 0.98, 48.3], [-10.04, 8.02, 46.25], [-8.01, 2.42, 46.26], [-9.03, 5.22, 46.44], [-6.03, 0.98, 43.96], [-8.03, 6.64, 43.96], [-9.03, 0.98, 43.96], [-10.03, 8.05, 41.65], [-8.03, 2.4, 41.65], [-9.03, 5.22, 41.65], [-6.03, 0.98, 39.35], [-8.03, 6.64, 39.35], [-9.03, 0.98, 39.35], [-10.03, 8.05, 37.05], [-8.03, 2.4, 37.05], [-9.03, 5.22, 37.05], [-6.06, 0.92, 34.81], [-8.1, 6.66, 34.81], [-8.86, 0.85, 34.85], [-10.76, 6.94, 32.0], [-7.79, 1.61, 32.05], [-9.33, 4.23, 31.98], [-10.08, 3.73, 48.68], [-11.96, 1.07, 48.68], [-1.03, 3.8, 48.3], [-2.05, 2.37, 46.25], [-0.02, 5.24, 46.26], [-1.03, 8.04, 46.44], [-10.03, 3.81, 43.96], [-0.03, 0.98, 43.96], [-1.03, 3.81, 43.96], [-2.03, 2.4, 41.65], [-0.03, 5.22, 41.65], [-1.03, 8.05, 41.65], [-10.03, 3.81, 39.35], [-0.03, 0.98, 39.35], [-1.03, 3.81, 39.35], [-2.03, 2.4, 37.05], [-0.03, 5.22, 37.05], [-1.03, 8.05, 37.05], [-10.19, 3.56, 34.52], [-0.06, 0.85, 34.76], [-1.1, 3.8, 34.78], [-1.1, 1.67, 31.68], [-1.6, 5.17, 32.09], [-1.19, 7.78, 32.93], [-2.08, 6.56, 48.68], [-3.96, 3.9, 48.68], [-5.03, 6.63, 48.3], [-6.05, 5.2, 46.25], [-4.01, 8.07, 46.26], [-5.03, 2.39, 46.44], [-2.03, 6.64, 43.96], [-4.03, 3.81, 43.96], [-5.03, 6.64, 43.96], [-6.03, 5.22, 41.65], [-4.03, 8.05, 41.65], [-5.03, 2.4, 41.65], [-2.03, 6.64, 39.35], [-4.03, 3.81, 39.35], [-5.03, 6.64, 39.35], [-6.03, 5.22, 37.05], [-4.03, 8.05, 37.05], [-5.03, 2.4, 37.05], [-2.11, 6.51, 34.99], [-3.99, 3.73, 34.56], [-5.27, 6.59, 34.66], [-6.63, 5.39, 32.07], [-3.99, 7.96, 32.45], [-5.1, 2.18, 32.45]], "relaxed_positions_A": [[-2.22, 0.87, 7.32], [-5.94, 4.23, 8.45], [-6.14, 0.21, 8.42], [-3.73, 5.17, 8.14], [-2.21, 3.2, 8.37], [-3.73, 0.06, 9.13], [-0.72, 6.43, 9.24], [-3.01, 2.12, 10.5], [-3.0, 6.35, 10.29], [-0.73, 1.18, 10.52], [-5.26, 3.08, 10.42], [-5.32, 6.37, 11.28], [-2.31, 4.28, 11.53], [-6.0, 8.45, 12.53], [-6.0, 4.26, 12.5], [-3.7, 0.93, 12.55], [-2.31, 7.46, 12.48], [-3.7, 4.24, 13.5], [-0.7, 2.12, 13.65], [-3.0, 6.36, 14.63], [-3.0, 2.12, 14.63], [-0.7, 5.37, 14.63], [-5.3, 7.35, 14.63], [-5.3, 2.12, 15.62], [-2.3, 0.0, 15.77], [-6.0, 4.24, 16.75], [-6.0, 0.0, 16.75], [-3.7, 5.23, 16.75], [-2.3, 3.25, 16.75], [-3.7, 0.0, 17.74], [-0.7, 6.36, 17.89], [-3.0, 2.12, 18.87], [-3.0, 6.36, 18.87], [-0.7, 1.13, 18.87], [-5.3, 3.11, 18.87], [-5.3, 6.36, 19.86], [-2.3, 4.24, 20.01], [-6.0, 0.0, 20.99], [-6.0, 4.24, 20.99], [-3.7, 0.99, 20.99], [-2.3, 7.49, 20.99], [-3.7, 4.24, 21.98], [-0.7, 2.12, 22.13], [-3.0, 6.36, 23.11], [-3.0, 2.12, 23.11], [-0.7, 5.37, 23.11], [-5.3, 7.35, 23.11], [-5.3, 2.12, 24.1], [-2.3, 0.0, 24.25], [-6.0, 4.25, 25.21], [-6.0, 8.47, 25.25], [-3.69, 5.24, 25.25], [-2.3, 3.28, 25.21], [-3.7, 8.46, 26.22], [-0.67, 6.35, 26.41], [-3.02, 2.15, 27.31], [-2.98, 6.35, 27.38], [-0.75, 1.2, 27.31], [-5.27, 3.1, 27.25], [-5.21, 6.14, 28.49], [-2.3, 4.21, 28.6], [-6.0, 8.32, 29.23], [-5.84, 3.93, 29.43], [-3.82, 0.93, 29.34], [-2.22, 7.47, 29.49], [-4.34, 2.82, 31.07], [-8.22, 0.87, 7.32], [-11.93, 4.23, 8.45], [-0.14, 0.21, 8.42], [-9.72, 5.17, 8.14], [-8.21, 3.2, 8.37], [-9.73, 0.06, 9.13], [-6.72, 6.43, 9.24], [-9.0, 2.12, 10.5], [-8.99, 6.35, 10.29], [-6.72, 1.18, 10.52], [-11.25, 3.08, 10.42], [-11.32, 6.37, 11.28], [-8.31, 4.28, 11.53], [-0.0, 8.45, 12.53], [-0.0, 4.26, 12.5], [-9.69, 0.93, 12.55], [-8.3, 7.46, 12.48], [-9.69, 4.24, 13.5], [-6.69, 2.12, 13.65], [-8.99, 6.36, 14.63], [-8.99, 2.12, 14.63], [-6.69, 5.37, 14.63], [-11.29, 7.35, 14.63], [-11.29, 2.12, 15.62], [-8.3, 0.0, 15.77], [0.0, 4.24, 16.75], [0.0, 0.0, 16.75], [-9.69, 5.23, 16.75], [-8.3, 3.25, 16.75], [-9.69, 0.0, 17.74], [-6.69, 6.36, 17.89], [-8.99, 2.12, 18.87], [-8.99, 6.36, 18.87], [-6.69, 1.13, 18.87], [-11.29, 3.11, 18.87], [-11.29, 6.36, 19.86], [-8.3, 4.24, 20.01], [0.0, 0.0, 20.99], [0.0, 4.24, 20.99], [-9.69, 0.99, 20.99], [-8.3, 7.49, 20.99], [-9.69, 4.24, 21.98], [-6.69, 2.12, 22.13], [-8.99, 6.36, 23.11], [-8.99, 2.12, 23.11], [-6.69, 5.37, 23.11], [-11.29, 7.35, 23.11], [-11.29, 2.12, 24.1], [-8.3, 0.0, 24.25], [-11.98, 4.26, 25.2], [0.0, 8.47, 25.24], [-9.67, 5.25, 25.27], [-8.3, 3.27, 25.23], [-9.68, 8.46, 26.23], [-6.65, 6.34, 26.46], [-9.0, 2.14, 27.32], [-8.98, 6.35, 27.44], [-6.72, 1.18, 27.36], [-11.28, 3.09, 27.24], [-11.24, 6.28, 28.43], [-8.19, 4.18, 28.64], [-0.0, 8.45, 29.21], [-12.01, 4.15, 29.3], [-9.76, 1.01, 29.41], [-8.24, 7.49, 29.62], [-9.89, 3.6, 30.37], [-6.09, 0.87, 48.68], [-7.97, 6.69, 48.68], [-9.04, 0.94, 48.31], [-10.05, 7.99, 46.26], [-8.02, 2.38, 46.26], [-9.04, 5.18, 46.44], [-6.04, 0.95, 43.96], [-8.03, 6.6, 43.96], [-9.03, 0.95, 43.96], [-10.03, 8.02, 41.66], [-8.03, 2.36, 41.66], [-9.03, 5.19, 41.66], [-6.04, 0.95, 39.36], [-8.03, 6.6, 39.36], [-9.03, 0.95, 39.36], [-10.03, 8.02, 37.05], [-8.03, 2.36, 37.05], [-9.03, 5.19, 37.05], [-6.06, 0.89, 34.83], [-8.12, 6.64, 34.83], [-8.9, 0.84, 34.83], [-10.72, 6.93, 32.07], [-7.8, 1.6, 32.11], [-9.36, 4.08, 31.96], [-10.08, 3.7, 48.68], [-11.96, 1.04, 48.68], [-1.04, 3.77, 48.31], [-2.06, 2.34, 46.26], [-0.02, 5.21, 46.26], [-1.04, 8.01, 46.44], [-10.03, 3.78, 43.96], [-0.04, 0.95, 43.96], [-1.04, 3.78, 43.96], [-2.04, 2.36, 41.66], [-0.04, 5.19, 41.66], [-1.04, 8.02, 41.66], [-10.03, 3.78, 39.36], [-0.04, 0.95, 39.36], [-1.04, 3.78, 39.36], [-2.04, 2.36, 37.05], [-0.04, 5.19, 37.05], [-1.04, 8.02, 37.05], [-10.2, 3.54, 34.55], [-0.06, 0.84, 34.81], [-1.08, 3.76, 34.76], [-1.1, 1.68, 31.74], [-1.61, 5.13, 32.15], [-1.15, 7.74, 32.96], [-2.09, 6.52, 48.68], [-3.97, 3.87, 48.68], [-5.04, 6.6, 48.31], [-6.05, 5.16, 46.26], [-4.02, 8.04, 46.26], [-5.04, 2.36, 46.44], [-2.04, 6.6, 43.96], [-4.04, 3.78, 43.96], [-5.04, 6.6, 43.96], [-6.04, 5.19, 41.66], [-4.04, 8.02, 41.66], [-5.04, 2.36, 41.66], [-2.04, 6.6, 39.36], [-4.04, 3.78, 39.36], [-5.04, 6.6, 39.36], [-6.04, 5.19, 37.05], [-4.04, 8.02, 37.05], [-5.04, 2.36, 37.05], [-2.12, 6.48, 35.02], [-4.01, 3.69, 34.58], [-5.27, 6.56, 34.64], [-6.62, 5.41, 32.14], [-3.93, 7.96, 32.47], [-5.13, 2.1, 32.5]], "largest_force_eV_per_A": 0.046}, "notes_on_the_results": {"warnings": ["Alone, the slab of PtAs₂ has states deep in its gap, as a face that isn't fully reconstructed does. Its bare levels, the dipole and the work may therefore be far from a real surface's, and so may the line-up where the crystals hardly bond.", "The joined cell has next to no gap in r²SCAN, so the offsets depend on how the states there are filled.", "The joined cell has rearranged, moving an atom of As in PtAs₂ by 1.7 Å and an atom of Rb in Rb₂O by 1.6 Å, and another search could end elsewhere.", "The comparison with measurements had no search of the whole zone, and took every spin–orbit shift from r²SCAN, so it doesn't test how the edges of PtAs₂ are found here."]}, "run_times": ["structure search with the learned potential PET-MAD and D3 (204 atoms): 556 s on 16 vCPUs (AMD EPYC).", "r²SCAN+rVV10 potentials and edges of a bulk crystal in our DFT code, 2 runs (3 to 12 atoms): 6 to 9 s each on 16 vCPUs (AMD EPYC, Intel Xeon).", "HSE06 band edges of a bulk crystal in our DFT code, 2 runs (3 to 12 atoms): 5 to 10 s each on 16 vCPUs (AMD EPYC).", "r²SCAN+rVV10 relaxation of a slab in our DFT code, 3 runs (72 to 204 atoms): 89 to 2,739 s each on 16 vCPUs (Intel Xeon).", "r²SCAN+rVV10 single point of a slab in our DFT code, 3 runs (72 to 204 atoms): 45 to 1,307 s each on 16 vCPUs (Intel Xeon).", "HSE06 band edges of PtAs₂, at listed points and over the zone, in our DFT code (12 atoms): 17 s on 16 vCPUs (AMD EPYC).", "HSE06 band edges of Rb₂O, at listed points and over the zone, in our DFT code (3 atoms): 11 s on 16 vCPUs (AMD EPYC)."]}